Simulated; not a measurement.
{"formula": "RuTa3S6", "space_group": "P6_322", "property": "Bader charges", "method": {"name": "r²SCAN, with Bader's analysis of the density", "program": "our DFT code", "known_error": "In our tests on over 100 crystals, our DFT code's and VASP's mean charges of an element differed by 0.01 e in the median, and by about 0.3 e at most, in perchlorates, where our DFT code's match a calculation with all the electrons."}, "notes": ["Sites are numbered by element in the order of the structure's list, and are given only where an element's atoms differ by 0.05 e or more.", "A Bader charge is not an oxidation state: in a salt it's usually smaller, and in an alloy it also counts how the atoms share the space.", "Our own script averages the atoms' charges, and gives any maximum of the density on a bond between two like atoms of a non-metal or metalloid to those atoms.", "Electrons between the atoms, as in an electride, count as an atom's unless the density has a maximum there.", "The values leave out spin–orbit coupling."], "structure": {"cell": {"a": 5.753, "c": 11.958}, "sites": [["Ru", "2c", "1/3", "2/3", 0.25], ["Ta", "2a", 0, 0, 0], ["Ta", "4f", "1/3", "2/3", 0.5028], ["S", "12i", -0.0002, 0.3324, 0.6309]], "relaxed_in": "r²SCAN", "starting_structure": "a guess, made by putting other elements into another crystal's structure, and relaxing or resizing it with learned potentials"}, "values": {"mean_charges_e": {"Ru": 0.65, "Ta": 1.68, "S": -0.95}, "charges_of_unlike_sites_e": {"Ta1": 1.64, "Ta2": 1.7}, "mean_basin_volumes_Å3": {"Ru": 14.0, "Ta": 13.0, "S": 19.7}}, "ground_state": {"method": "r²SCAN", "program": "our DFT code", "energy_above_hull_meV_per_atom": 9, "magnetic_order": "none"}, "run_times": {"this_property": ["Our DFT code, r²SCAN single point with Bader charges (20 atoms, 405 k-points): 17 s on 16 vCPUs (AMD EPYC)."]}}